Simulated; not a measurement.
{"material": "P4/mmm SrNb₄O₆(001) on Fm-3m CaS(100)", "family": "metals on semiconductors and insulators", "design": {"substrate": "CaS", "film": "SrNb4O6", "fit": 1}, "method": "One abrupt interface between two stoichiometric slabs in vacuum, at 0 K, with the film strained to the substrate. Indices are on the axes of each space group's standard setting. Each crystal was relaxed beforehand in r²SCAN+rVV10 in VASP. The learned potential PET-MAD ranked its faces and endings, and with D3 chose the arrangement, and but for magnetic metals and some other magnets set the film's thinning and inner displacements and each slab's far face, which DFT holds as they are. r²SCAN+rVV10 in our DFT code (PAW, 480 eV, dipole correction) relaxed up to 6 Å on each side of the interface, and the same atoms of each slab alone, for up to three pairs of endings. The values are those of the pair with the highest work of separation less the cost of its two cuts, which is the potential's less what the bare slabs gain in DFT. Band edges are those of the unstrained bulk crystals in HSE06, plus any spin–orbit shift from r²SCAN in VASP, lined up by the atoms' potentials in each slab's middle, and followed to the interface along any field there.", "check_against_measurements": {"summary": "The barriers were compared with published measurements on 249 pairs, whatever face was measured and with a pair's two barriers related by its measured gap, and were 0.45 eV off for electrons and 0.53 for holes (root mean square), with the largest misses on wide gaps. Their differences between two substrates under one metal beat predicting none, though for electrons only narrowly without the gaps of over 5 eV, but those between two metals on one substrate didn't: they were 0.44 eV off against 0.38, though 70% of those measured at 0.2 eV or more had the right sign. The works were compared with those of 62 pairs, mostly from liquid drops on ceramics or glass and then raised by 28% (the median by which the solid metals' calculated surface energies exceed their liquids' measured surface tensions), and were 0.76 J/m² too high on average, most of all on nitrides, SiC and diamond, and their differences were worse than predicting none (1.04 against 0.54 J/m²). The dipole is unchecked. Where two metals' barriers were calculated to differ by 0.65 eV or more, the measured difference was typically a third of that, so a ranking of metals is the calculation's, and may not hold in real contacts. The 25 electron barriers that were calculated at 0.6 eV or less, with 1.5 eV or more for holes, were 0.5 eV too low on average. About a fifth of the library was added after this comparison: most of its magnets, ordered alloys and semimetals, every crystal of over 24 atoms, and those with Pr, Nd or a noble gas. Eleven electron barriers with those metals, seven of them Cr's, were then 0.77 eV off, or 0.43 without Cr on BN, which was 2.2 eV too low. Three more were stopped unfinished.", "properties": {"electron barrier": {"bar": "missed, with an error in a change of substrate of 0.63 eV, against a bar of 0.40 and 1.31 for predicting no change", "least_change_taken_as_resolved": "0.65 eV"}, "hole barrier": {"bar": "missed, with an error in a change of substrate of 0.80 eV, against a bar of 0.40 and 1.71 for predicting no change", "least_change_taken_as_resolved": "0.8 eV"}}, "failed": {"a barrier's change between two metals on one substrate": "an error of 0.44 eV, against a bar of 0.40 and 0.38 for predicting no change", "work of separation": "an error in a change of 1.04 J/m², against a bar of 0.45 and 0.54 for predicting no change"}}, "known_limit": "Against measurements of liquid metals on crystals with a gap, this method's works of separation did worse than predicting no change. They are those of ideal, clean faces, and can be many times the measured ones, above all on diamond, SiC and nitrides. Our DFT code often warns that a k-mesh, which is shifted off Γ, lacks the crystal's symmetry. For 107 bulk crystals with that warning, the HSE06 gaps were within 0.1 eV of VASP's. Its effect on the slabs is untested.", "warnings": ["Nothing tests how far the two crystals would react in time, or whether this interface could be grown. Other faces, endings or oxygen contents can give very different values."], "substrate": {"formula": "CaS", "space_group": "Fm-3m", "lattice_lengths_A": [5.684, 5.684, 5.684], "face": "(100)", "cells_in_the_ending": 1, "outer_planes_before_relaxing": "CaS, CaS at 2.8 Å", "on_the_relaxed_bare_face": "each element's outermost atom lies at a depth of 0.0 Å for S and 0.1 Å for Ca", "hse06_gap_eV": 3.4, "r2scan_rvv10_gap_without_spin_orbit_coupling_eV": 2.75, "spin_orbit_coupling_included": false, "bare_ionisation_energy_eV": 5.46, "bare_electron_affinity_eV": 2.06}, "film": {"formula": "SrNb4O6", "space_group": "P4/mmm", "lattice_lengths_A": [4.162, 4.162, 16.19], "face": "(001)", "cells_in_the_ending": 1, "outer_planes_before_relaxing": "NbO₂, Nb₂O at 2.2 Å", "on_the_relaxed_bare_face": "each element's outermost atom lies at a depth of 0.0 Å for O, 0.1 Å for Nb and 10.4 Å for Sr", "note": "The lattice lengths are the unstrained crystal's, and the bare levels the strained film's.", "bare_work_function_eV": 2.76}, "fit": "1 cell of SrNb₄O₆(001) on 1 of CaS(100), with [010] along [011], in 16.2 Å² and 36 atoms; the film is strained by −3.4% and −3.4% in the plane and +2.0% along its normal", "values": {"electron_barrier_eV": 0.93, "hole_barrier_eV": 2.46, "work_of_separation_J_per_m2": 1.54, "shortest_distance_across_A": 2.58, "interface_dipole_eV": -0.23}, "standard_errors": {"work_of_separation_J_per_m2": 0.01, "electron_barrier_eV": 0.29, "hole_barrier_eV": 0.29, "interface_dipole_eV": 0.03, "shortest_distance_across_A": 0.09}, "definitions": {"electron_barrier_eV": "The substrate's conduction edge less the Fermi level.", "hole_barrier_eV": "The Fermi level less the substrate's valence edge.", "work_of_separation_J_per_m2": "The energy to part the interface into two relaxed slabs, with the film still strained.", "shortest_distance_across_A": "The shortest distance between an atom of the substrate and one of the film.", "interface_dipole_eV": "How far joining raises the film's levels against the substrate's, from where a common vacuum level puts them.", "standard_errors": "Rough allowances for tied endings, a field in a slab, charge in r²SCAN's bands or a semimetal's gap on the k-mesh. They aren't statistical, and leave out the method's own error."}, "search": ["the learned potential PET-MAD, with D3's dispersion, relaxed 32 placings of 2 pairs of endings, and has a work of separation of 1.53 J/m² for this one", "CaS ends, before relaxing and in one cell of its face, in CaS, CaS at 2.8 Å", "SrNb₄O₆ ends, before relaxing and in one cell of its face, in NbO₂, Nb₂O at 2.2 Å"], "other_endings": ["in the same DFT with SrNb₄O₆ ending in SrO, NbO₂ at 2.0 Å, which ranks 0.04 J/m² behind: electron barrier 0.34 eV, hole barrier 3.05 eV, dipole −0.30 eV and work of separation 1.51 J/m², with a bare work function of 2.11 eV for SrNb₄O₆ and O–Ca nearest across (its joined cell's furthest atom, of Sr, moved 0.35 Å)", "another pair of endings ties with the first, in this ranking or in the potential's alone, so its values could have come first"], "bonding": "shortest distance across 2.58 Å (Nb–S, the film's atom first); contacts within 1.17 times their covalent radii and 0.7 Å of both atoms' shortest: Nb–S 6.2 per nm² at 2.58 Å", "structure": {"cell_A": [[4.019, 0.0, 0.0], [0.0, 4.019, 0.0], [0.0, 0.0, 48.0]], "symbols": "Ca S Ca S Ca S Ca S Ca S Ca S Ca S Sr O Nb O O O Sr O O Nb Nb Nb O Nb O O O Nb Nb Nb O O", "substrate_atoms": 14, "positions_from_the_learned_potential_A": [[0.0, 4.02, 7.08], [2.01, 2.01, 6.99], [2.01, 2.01, 9.83], [0.0, 4.02, 9.87], [0.0, 0.0, 12.69], [2.01, 2.01, 12.69], [2.01, 2.01, 15.53], [0.0, 0.0, 15.53], [0.0, 0.0, 18.38], [2.01, 2.01, 18.38], [2.01, 2.01, 21.17], [4.02, 0.0, 21.25], [4.02, 0.01, 24.17], [2.01, 2.02, 23.92], [0.01, 0.01, 40.76], [2.0, 2.01, 41.01], [2.01, 2.02, 39.01], [2.01, 0.01, 39.02], [0.0, 2.02, 39.02], [2.01, 2.01, 37.04], [0.0, 0.01, 36.84], [2.01, 0.01, 35.04], [0.0, 2.02, 35.04], [2.01, 2.02, 34.89], [2.01, 0.01, 32.89], [0.0, 2.02, 32.89], [0.0, 0.01, 32.8], [2.01, 2.02, 30.72], [2.01, 0.01, 30.72], [0.0, 2.02, 30.72], [4.02, 0.01, 28.68], [2.01, 0.0, 28.53], [0.0, 2.02, 28.53], [2.01, 2.02, 26.5], [2.01, 0.01, 26.43], [4.02, 2.02, 26.42]], "relaxed_positions_A": [[0.0, 4.02, 7.08], [2.01, 2.01, 6.99], [2.01, 2.01, 9.83], [0.0, 4.02, 9.87], [0.0, 0.0, 12.69], [2.01, 2.01, 12.69], [2.01, 2.01, 15.53], [0.0, 0.0, 15.53], [0.0, 0.0, 18.38], [2.01, 2.01, 18.38], [2.01, 2.01, 21.18], [4.02, 0.0, 21.25], [4.02, 0.0, 24.23], [2.01, 2.01, 23.93], [0.01, 0.01, 40.72], [2.0, 2.0, 40.97], [2.01, 2.02, 38.97], [2.01, 0.01, 38.99], [-0.0, 2.02, 38.99], [2.0, 2.01, 37.0], [0.0, 0.01, 36.8], [2.0, 0.01, 35.01], [0.0, 2.02, 35.01], [2.01, 2.02, 34.85], [2.01, 0.0, 32.85], [-0.0, 2.02, 32.85], [-0.0, 0.01, 32.76], [2.01, 2.02, 30.7], [2.01, 0.01, 30.7], [-0.0, 2.02, 30.7], [4.02, 0.0, 28.67], [2.01, 0.0, 28.5], [-0.0, 2.01, 28.5], [2.01, 2.02, 26.5], [2.01, 0.01, 26.41], [4.02, 2.02, 26.41]], "largest_force_eV_per_A": 0.028}, "run_times": ["structure search with the learned potential PET-MAD and D3 (36 atoms): 133 s on 16 vCPUs (AMD EPYC).", "r²SCAN+rVV10 potentials and edges of a bulk crystal in our DFT code (2 atoms): 4 s on 16 vCPUs (AMD EPYC).", "HSE06 band edges of a bulk crystal in our DFT code (2 atoms): 10 s on 16 vCPUs (Intel Xeon).", "r²SCAN+rVV10 relaxation of a slab in our DFT code, 2 runs (14 to 36 atoms): 34 to 88 s each on 16 vCPUs (AMD EPYC, Intel Xeon).", "r²SCAN+rVV10 single point of a slab in our DFT code, 2 runs (14 to 36 atoms): 29 to 84 s each on 16 vCPUs (AMD EPYC, Intel Xeon).", "r²SCAN+rVV10 relaxation of a slab in our DFT code, 3 runs (22 to 36 atoms): 93 to 657 s each on 16 vCPUs (Intel Xeon).", "r²SCAN+rVV10 single point of a slab in our DFT code, 3 runs (22 to 36 atoms): 76 to 267 s each on 16 vCPUs (Intel Xeon)."]}